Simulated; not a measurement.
{"series": "The cleavage of wurtzite GaN", "what_changes": "the plane", "about": "These values are gathered from the members' own records, and the series may have further members that aren't given here. A pair of members is compared in the methods that have both. The methods disagree on it if two put it in opposite orders, each by more than any stated margin, and it's otherwise too close to tell if one is within that margin. Signs are counted likewise. A percentage is null where the mean size is within the margin. Agreement between methods doesn't show that they're right.", "quantities": [{"quantity": "the lowest relaxed work of separation, in J/m²", "methods_and_checks": ["The work of separation is the energy to part the crystal at a cut, per unit area, and so is the sum of the two new faces' energies. The rigid one moves the two sides apart with no atom relaxed, and the traction is its slope with the opening. r²SCAN relaxed a member in VASP 6.6.1 (a patched build), and any other functional is a single point on its structures, strained to its own lattice but for HSE06 and r²SCAN+rVV10. On the cases calculated so far, the main method missed its check against published measurements, most of them taken from abstracts or at second hand: Griffith's toughness was off by 31% (0.18 MPa√m) at the median of 37 measured planes of brittle crystals, and too low in 25, and the order was right in 92% of the pairs whose measurements differ by over 30%. The plane of lowest toughness was one that is seen to cleave most readily in 36 of 47 crystals."], "members": [{"member": "(0 0 0 1)", "note": "HSE06 gave no result. The electrons didn't converge. The narrow slab relaxed without the dipole correction, though its faces' levels differ by 1.3 eV. With it its ions would move a little, and those levels with them. The cut's two faces differ, and charge or a field can pass between them through so thin a slab. The work may then depend on its thickness. The rigid cut has no gap, as is usual for a polar cut, whose work may be much lower with a stepped cut in a larger cell than was searched. HSE06 gave no result in the wider cell. One of its runs didn't converge, or ran out of time, from either of two starts.", "r2SCAN": 5.31, "PBEsol": 5.08, "r2SCAN+rVV10": 5.75}, {"member": "(1 0 -1 0)", "r2SCAN": 3.71, "PBEsol": 3.55, "r2SCAN+rVV10": 4.13, "HSE06": 3.57}, {"member": "(0 1 -1 2)", "note": "The cut's two faces differ, and charge or a field can pass between them through so thin a slab. The work may then depend on its thickness. The rigid cut has no gap, as is usual for a polar cut, whose work may be much lower with a stepped cut in a larger cell than was searched. PBEsol gave no result in the wider cell. Our computing time ended before its runs did. r²SCAN+rVV10 gave no result in the wider cell. Our computing time ended before its runs did. HSE06 gave no result in the wider cell. Our computing time ended before its runs did.", "r2SCAN": 5.38}, {"member": "(1 1 -2 0)", "r2SCAN": 3.89, "PBEsol": 3.73, "r2SCAN+rVV10": 4.33, "HSE06": 3.73}, {"member": "(1 1 -2 2)", "note": "No wider cell was searched. HSE06 gave no result. Our computing time ended before its runs did. The cut's two faces differ, and charge or a field can pass between them through so thin a slab. The work may then depend on its thickness. The rigid cut has no gap, as is usual for a polar cut, whose work may be much lower with a stepped cut in a larger cell than was searched.", "r2SCAN": 6.19, "PBEsol": 5.98, "r2SCAN+rVV10": 6.63}, {"member": "(1 0 -1 4)", "note": "No wider cell was searched. From either of two starts, a single point for PBEsol's value kept under half the moments of the state that it repeats, so it may be another magnetic state's. Even in the plane's own cell, the clean faces are a reconstruction that the search found, and which may need heat to form. Relaxed as they were cut, their work without spin is 0.71 J/m², or 14%, higher. The cut's two faces differ, and charge or a field can pass between them through so thin a slab. The work may then depend on its thickness. The rigid cut has no gap, as is usual for a polar cut, whose work may be much lower with a stepped cut in a larger cell than was searched.", "r2SCAN": 4.89, "PBEsol": 4.69, "r2SCAN+rVV10": 5.34, "HSE06": 4.76}], "agreement": {"margin": 0.03, "all methods": {"on_each_member's_sign": {"agree": 5, "disagree": 0}, "on_each_pair's_order": {"agree": 10, "disagree": 0}}, "PBEsol against r2SCAN": {"on_each_member's_sign": {"agree": 5, "disagree": 0}, "on_each_pair's_order": {"agree": 10, "disagree": 0}, "mean_difference": -0.192, "mean_absolute_difference_as_percent_of_the_mean_size": 4.0, "mean_absolute_difference_in_changes_between_members_as_percent_of_their_mean_size": 3.0}, "r2SCAN+rVV10 against r2SCAN": {"on_each_member's_sign": {"agree": 5, "disagree": 0}, "on_each_pair's_order": {"agree": 10, "disagree": 0}, "mean_difference": 0.438, "mean_absolute_difference_as_percent_of_the_mean_size": 9.1, "mean_absolute_difference_in_changes_between_members_as_percent_of_their_mean_size": 0.9}, "HSE06 against r2SCAN": {"on_each_member's_sign": {"agree": 3, "disagree": 0}, "on_each_pair's_order": {"agree": 3, "disagree": 0}, "mean_difference": -0.143, "mean_absolute_difference_as_percent_of_the_mean_size": 3.4, "mean_absolute_difference_in_changes_between_members_as_percent_of_their_mean_size": 2.5}}}, {"quantity": "the rigid work of separation, in J/m²", "methods_and_checks": ["The work of separation is the energy to part the crystal at a cut, per unit area, and so is the sum of the two new faces' energies. The rigid one moves the two sides apart with no atom relaxed, and the traction is its slope with the opening. r²SCAN relaxed a member in VASP 6.6.1 (a patched build), and any other functional is a single point on its structures, strained to its own lattice but for HSE06 and r²SCAN+rVV10. On the cases calculated so far, the main method missed its check against published measurements, most of them taken from abstracts or at second hand: Griffith's toughness was off by 31% (0.18 MPa√m) at the median of 37 measured planes of brittle crystals, and too low in 25, and the order was right in 92% of the pairs whose measurements differ by over 30%. The plane of lowest toughness was one that is seen to cleave most readily in 36 of 47 crystals."], "members": [{"member": "(0 0 0 1)", "note": "HSE06 gave no result. The electrons didn't converge. The narrow slab relaxed without the dipole correction, though its faces' levels differ by 1.3 eV. With it its ions would move a little, and those levels with them. The cut's two faces differ, and charge or a field can pass between them through so thin a slab. The work may then depend on its thickness. The rigid cut has no gap, as is usual for a polar cut, whose work may be much lower with a stepped cut in a larger cell than was searched. HSE06 gave no result in the wider cell. One of its runs didn't converge, or ran out of time, from either of two starts.", "r2SCAN": 6.57, "PBEsol": 6.5, "r2SCAN+rVV10": 6.98}, {"member": "(1 0 -1 0)", "r2SCAN": 4.78, "PBEsol": 4.57, "r2SCAN+rVV10": 5.2}, {"member": "(1 0 -1 1)", "note": "From either of two starts, a single point for PBEsol's value kept under half the moments of the state that it repeats, so it may be another magnetic state's. The cut's two faces differ, and charge or a field can pass between them through so thin a slab. The work may then depend on its thickness. The rigid cut has no gap, as is usual for a polar cut, whose work may be much lower with a stepped cut in a larger cell than was searched. r²SCAN gave no result in the wider cells, so a reconstruction may have been missed. Our computing time ended before its runs did. A form in a wider cell had already reached a work about 3% lower, on the coarser mesh. So the relaxed work isn't this plane's lowest, and no toughness is given.", "r2SCAN": 6.67, "PBEsol": 6.5, "r2SCAN+rVV10": 7.11}, {"member": "(0 1 -1 2)", "note": "The cut's two faces differ, and charge or a field can pass between them through so thin a slab. The work may then depend on its thickness. The rigid cut has no gap, as is usual for a polar cut, whose work may be much lower with a stepped cut in a larger cell than was searched. PBEsol gave no result in the wider cell. Our computing time ended before its runs did. r²SCAN+rVV10 gave no result in the wider cell. Our computing time ended before its runs did. HSE06 gave no result in the wider cell. Our computing time ended before its runs did.", "r2SCAN": 7.01, "PBEsol": 6.94, "r2SCAN+rVV10": 7.45}, {"member": "(1 1 -2 0)", "r2SCAN": 4.81, "PBEsol": 4.62, "r2SCAN+rVV10": 5.24}, {"member": "(1 1 -2 2)", "note": "No wider cell was searched. HSE06 gave no result. Our computing time ended before its runs did. The cut's two faces differ, and charge or a field can pass between them through so thin a slab. The work may then depend on its thickness. The rigid cut has no gap, as is usual for a polar cut, whose work may be much lower with a stepped cut in a larger cell than was searched.", "r2SCAN": 6.91, "PBEsol": 6.82, "r2SCAN+rVV10": 7.37}, {"member": "(1 0 -1 4)", "note": "No wider cell was searched. From either of two starts, a single point for PBEsol's value kept under half the moments of the state that it repeats, so it may be another magnetic state's. Even in the plane's own cell, the clean faces are a reconstruction that the search found, and which may need heat to form. Relaxed as they were cut, their work without spin is 0.71 J/m², or 14%, higher. The cut's two faces differ, and charge or a field can pass between them through so thin a slab. The work may then depend on its thickness. The rigid cut has no gap, as is usual for a polar cut, whose work may be much lower with a stepped cut in a larger cell than was searched.", "r2SCAN": 6.58, "PBEsol": 6.37, "r2SCAN+rVV10": 7.02}], "agreement": {"margin": 0.03, "all methods": {"on_each_member's_sign": {"agree": 7, "disagree": 0}, "on_each_pair's_order": {"agree": 18, "disagree": 1, "too_close_to_tell": 2}}, "PBEsol against r2SCAN": {"on_each_member's_sign": {"agree": 7, "disagree": 0}, "on_each_pair's_order": {"agree": 18, "disagree": 0, "too_close_to_tell": 3}, "mean_difference": -0.144, "mean_absolute_difference_as_percent_of_the_mean_size": 2.3, "mean_absolute_difference_in_changes_between_members_as_percent_of_their_mean_size": 7.3}, "r2SCAN+rVV10 against r2SCAN": {"on_each_member's_sign": {"agree": 7, "disagree": 0}, "on_each_pair's_order": {"agree": 19, "disagree": 0, "too_close_to_tell": 2}, "mean_difference": 0.434, "mean_absolute_difference_as_percent_of_the_mean_size": 7.0, "mean_absolute_difference_in_changes_between_members_as_percent_of_their_mean_size": 1.8}}}, {"quantity": "the peak of the rigid traction, in GPa", "methods_and_checks": ["The work of separation is the energy to part the crystal at a cut, per unit area, and so is the sum of the two new faces' energies. The rigid one moves the two sides apart with no atom relaxed, and the traction is its slope with the opening. r²SCAN relaxed a member in VASP 6.6.1 (a patched build), and any other functional is a single point on its structures, strained to its own lattice but for HSE06 and r²SCAN+rVV10. On the cases calculated so far, the main method missed its check against published measurements, most of them taken from abstracts or at second hand: Griffith's toughness was off by 31% (0.18 MPa√m) at the median of 37 measured planes of brittle crystals, and too low in 25, and the order was right in 92% of the pairs whose measurements differ by over 30%. The plane of lowest toughness was one that is seen to cleave most readily in 36 of 47 crystals."], "members": [{"member": "(0 0 0 1)", "note": "HSE06 gave no result. The electrons didn't converge. The narrow slab relaxed without the dipole correction, though its faces' levels differ by 1.3 eV. With it its ions would move a little, and those levels with them. The cut's two faces differ, and charge or a field can pass between them through so thin a slab. The work may then depend on its thickness. The rigid cut has no gap, as is usual for a polar cut, whose work may be much lower with a stepped cut in a larger cell than was searched. HSE06 gave no result in the wider cell. One of its runs didn't converge, or ran out of time, from either of two starts.", "r2SCAN": 46.0, "PBEsol": 43.6, "r2SCAN+rVV10": 47.1}, {"member": "(1 0 -1 0)", "r2SCAN": 37.7, "PBEsol": 36.1, "r2SCAN+rVV10": 38.9}, {"member": "(1 0 -1 1)", "note": "From either of two starts, a single point for PBEsol's value kept under half the moments of the state that it repeats, so it may be another magnetic state's. The cut's two faces differ, and charge or a field can pass between them through so thin a slab. The work may then depend on its thickness. The rigid cut has no gap, as is usual for a polar cut, whose work may be much lower with a stepped cut in a larger cell than was searched. r²SCAN gave no result in the wider cells, so a reconstruction may have been missed. Our computing time ended before its runs did. A form in a wider cell had already reached a work about 3% lower, on the coarser mesh. So the relaxed work isn't this plane's lowest, and no toughness is given.", "r2SCAN": 46.5, "PBEsol": 44.5, "r2SCAN+rVV10": 47.6}, {"member": "(0 1 -1 2)", "note": "The cut's two faces differ, and charge or a field can pass between them through so thin a slab. The work may then depend on its thickness. The rigid cut has no gap, as is usual for a polar cut, whose work may be much lower with a stepped cut in a larger cell than was searched. PBEsol gave no result in the wider cell. Our computing time ended before its runs did. r²SCAN+rVV10 gave no result in the wider cell. Our computing time ended before its runs did. HSE06 gave no result in the wider cell. Our computing time ended before its runs did.", "r2SCAN": 53.0, "PBEsol": 50.3, "r2SCAN+rVV10": 54.1}, {"member": "(1 1 -2 0)", "r2SCAN": 38.5, "PBEsol": 37.0, "r2SCAN+rVV10": 39.7}, {"member": "(1 1 -2 2)", "note": "No wider cell was searched. HSE06 gave no result. Our computing time ended before its runs did. The cut's two faces differ, and charge or a field can pass between them through so thin a slab. The work may then depend on its thickness. The rigid cut has no gap, as is usual for a polar cut, whose work may be much lower with a stepped cut in a larger cell than was searched.", "r2SCAN": 49.9, "PBEsol": 47.6, "r2SCAN+rVV10": 50.8}, {"member": "(1 0 -1 4)", "note": "No wider cell was searched. From either of two starts, a single point for PBEsol's value kept under half the moments of the state that it repeats, so it may be another magnetic state's. Even in the plane's own cell, the clean faces are a reconstruction that the search found, and which may need heat to form. Relaxed as they were cut, their work without spin is 0.71 J/m², or 14%, higher. The cut's two faces differ, and charge or a field can pass between them through so thin a slab. The work may then depend on its thickness. The rigid cut has no gap, as is usual for a polar cut, whose work may be much lower with a stepped cut in a larger cell than was searched.", "r2SCAN": 45.7, "PBEsol": 43.9, "r2SCAN+rVV10": 46.9}], "agreement": {"margin": 0.3, "all methods": {"on_each_member's_sign": {"agree": 7, "disagree": 0}, "on_each_pair's_order": {"agree": 20, "disagree": 0, "too_close_to_tell": 1}}, "PBEsol against r2SCAN": {"on_each_member's_sign": {"agree": 7, "disagree": 0}, "on_each_pair's_order": {"agree": 20, "disagree": 0, "too_close_to_tell": 1}, "mean_difference": -2.04, "mean_absolute_difference_as_percent_of_the_mean_size": 4.5, "mean_absolute_difference_in_changes_between_members_as_percent_of_their_mean_size": 8.2}, "r2SCAN+rVV10 against r2SCAN": {"on_each_member's_sign": {"agree": 7, "disagree": 0}, "on_each_pair's_order": {"agree": 20, "disagree": 0, "too_close_to_tell": 1}, "mean_difference": 1.11, "mean_absolute_difference_as_percent_of_the_mean_size": 2.5, "mean_absolute_difference_in_changes_between_members_as_percent_of_their_mean_size": 1.7}}}, {"quantity": "Griffith's toughness at its least, in MPa√m", "methods_and_checks": ["The work of separation is the energy to part the crystal at a cut, per unit area, and so is the sum of the two new faces' energies. The rigid one moves the two sides apart with no atom relaxed, and the traction is its slope with the opening. r²SCAN relaxed a member in VASP 6.6.1 (a patched build), and any other functional is a single point on its structures, strained to its own lattice but for HSE06 and r²SCAN+rVV10. On the cases calculated so far, the main method missed its check against published measurements, most of them taken from abstracts or at second hand: Griffith's toughness was off by 31% (0.18 MPa√m) at the median of 37 measured planes of brittle crystals, and too low in 25, and the order was right in 92% of the pairs whose measurements differ by over 30%. The plane of lowest toughness was one that is seen to cleave most readily in 36 of 47 crystals."], "members": [{"member": "(0 0 0 1)", "note": "HSE06 gave no result. The electrons didn't converge. The narrow slab relaxed without the dipole correction, though its faces' levels differ by 1.3 eV. With it its ions would move a little, and those levels with them. The cut's two faces differ, and charge or a field can pass between them through so thin a slab. The work may then depend on its thickness. The rigid cut has no gap, as is usual for a polar cut, whose work may be much lower with a stepped cut in a larger cell than was searched. HSE06 gave no result in the wider cell. One of its runs didn't converge, or ran out of time, from either of two starts.", "r2SCAN": 1.3}, {"member": "(1 0 -1 0)", "r2SCAN": 1.06}, {"member": "(0 1 -1 2)", "note": "The cut's two faces differ, and charge or a field can pass between them through so thin a slab. The work may then depend on its thickness. The rigid cut has no gap, as is usual for a polar cut, whose work may be much lower with a stepped cut in a larger cell than was searched. PBEsol gave no result in the wider cell. Our computing time ended before its runs did. r²SCAN+rVV10 gave no result in the wider cell. Our computing time ended before its runs did. HSE06 gave no result in the wider cell. Our computing time ended before its runs did.", "r2SCAN": 1.25}, {"member": "(1 1 -2 0)", "r2SCAN": 1.08}, {"member": "(1 1 -2 2)", "note": "No wider cell was searched. HSE06 gave no result. Our computing time ended before its runs did. The cut's two faces differ, and charge or a field can pass between them through so thin a slab. The work may then depend on its thickness. The rigid cut has no gap, as is usual for a polar cut, whose work may be much lower with a stepped cut in a larger cell than was searched.", "r2SCAN": 1.35}, {"member": "(1 0 -1 4)", "note": "No wider cell was searched. From either of two starts, a single point for PBEsol's value kept under half the moments of the state that it repeats, so it may be another magnetic state's. Even in the plane's own cell, the clean faces are a reconstruction that the search found, and which may need heat to form. Relaxed as they were cut, their work without spin is 0.71 J/m², or 14%, higher. The cut's two faces differ, and charge or a field can pass between them through so thin a slab. The work may then depend on its thickness. The rigid cut has no gap, as is usual for a polar cut, whose work may be much lower with a stepped cut in a larger cell than was searched.", "r2SCAN": 1.22}]}]}